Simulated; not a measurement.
{"reaction": "HfCp2Cl2 + SiH3OSiOSiH3 → Hf(SiCl(OSiH3)2)Cp2Cl", "site": "SiH3OSiOSiH3 stands for a twofold Si, which is a silylene. The surface is silica.", "what": "Insertion. It breaks Hf–Cl, and makes Hf–Si and Si–Cl.", "abbreviations": {"Cp": "cyclopentadienyl, C5H5"}, "about": "In area-selective deposition, unwanted growth often starts at a few sites or flaws of the surface that should stay bare. This is one first reaction at such a site, of a precursor, a fragment of one, an inhibitor, a co-reactant or a by-product. The second reactant is a small molecule that stands for one site of a surface, and its other groups only cap the bonds that would go on into the solid. It's free in the gas, so it lacks the solid's stiffness, crowding and neighbouring sites, and a cap that bends round and binds can set a value or a trend. Each molecule is taken as a monomer, though some dimerise, as many of Al's do. The entropies and rates are those of two free molecules, so they don't give a chance of sticking to a surface. The reaction was listed by rule, so the same pair may react faster in another way, and its molecules may never have been made. A complex may be held by a cap, and needn't be the lowest. Formulas show which atoms were joined at the start, and no multiple bonds.", "method": {"program": "PySCF 2.15.1, in Gaussian basis sets with density fitting. Elements beyond Kr have scalar-relativistic core potentials, and lighter ones no relativity.", "search": "The learned potential OrbMol-v2 searched each molecule's shapes, conformers and spins. It sought the path from random guesses with the bonds half made, and by drawing the free molecules together, and followed each saddle down on both sides. Isomers of one complex are taken to interconvert freely.", "structures": "The lowest few forms of each molecule and the lowest path's saddles were relaxed in ωB97X-D3(BJ), in def2-TZVP with def2-SVP on C and H. So were that path's intermediates, and the reactants' complex and the deepest one where the potential binds them by over 34 kJ/mol, in one whole spin. That functional also gave the harmonic vibrations (by finite differences), the dipoles, the Mayer bond orders and the Hirshfeld charges, whose free atoms are spherical, spin-restricted Hartree–Fock ones.", "energies": "Single points on those structures in def2-TZVPD, with no counterpoise correction. ωB97M-V is the main method, and each molecule has the spin that is lowest in it. Open shells are unrestricted, and so is a singlet saddle, pair's complex or molecule with a partly filled d shell, where ωB97X-D3(BJ) finds that lower. Those states were tested for stability only in that functional, from which the others start. The d⁰ molecules of Cr, Ru and Os were tested too, unless a doubt says otherwise, but are taken as open shells only where all four functionals prefer that by 8 kJ/mol or more, since exact exchange favours it. Other singlet molecules are restricted and untested. r²SCAN has no exact exchange, and usually puts barriers too low. Spin–orbit coupling is left out, but for the levels of free O, OH and halogen atoms, which are from separate first-order PBE0 runs in our DFT code.", "thermal_terms": "Ideal gases at 1 bar, of rigid rotors with unscaled harmonic vibrations, each in one conformer. The entropy of modes under about 100 cm⁻¹ is damped by Grimme's formula. All the methods share these terms.", "rates": "Transition-state theory from the free reactants over each saddle, with Eckart's tunnelling. That is in series with their meeting, as hard spheres 5 Å across, and with the products' parting, by detailed balance with such a meeting (or for a single product, with its falling apart at kT/h). They're forward rates, in the limit of high pressure, with any complex in a steady state. An error of 10 kJ/mol changes one eightfold at 300 °C. The shared entropies' error can be tenfold too, and isn't in the spread."}, "known_errors": ["Against measurements on small molecules, ωB97M-V missed three of our five marks. Its reaction enthalpies are off by 7 kJ/mol on average (8%) in 27 cases with no transition metal, which passed, and by 20 (24%) in 14 with one, which missed. Its 16 rates of abstraction are off threefold on average, which passed. Its 12 other rates are off twentyfold, and their changes between like cases by 106%, which missed. The worst are its only two of transition metals: Ti(NMe2)4 with NH3 is ten million times too slow, for no known reason, and Fe(CO)4 with H2, which changes spin, 20,000 times too fast. Its 20 activation energies are off by 7 kJ/mol (42%), which missed. In that order CCSD(T), which lacks that Ti case, is off by 6%, 16%, elevenfold, eightfold and 21%. Four more cases have no calculated rate. Nearly all the rates are of silanes and germanes, and none is of Mo, W, Ru, Rh or Ir, nor of an exchange between centres, a silylation, an addition to an oxo or a transfer of O.", "In 47 random cases with a rate, most of them small, a separate search from other random starts gave one over ten times higher in 1 (2%), by 300,000 times, and over ten times lower in 2.", "DFT refines only the potential's lowest saddle for a stage, unless that fails. ", "No site's model was checked against a measurement on a surface. So a small difference between two sites may be chance."], "molecules": {"HfCp2Cl2": {"spin": "singlet", "reacting_bonds": ["Hf–Cl 2.41 Å, order 1.03"], "charges_e": ["Hf +0.51"], "dipole_D": 4.73, "symmetry_number": 2}, "SiH3OSiOSiH3": {"spin": "singlet", "dipole_D": 1.32, "symmetry_number": 2}, "Hf(SiCl(OSiH3)2)Cp2Cl": {"spin": "singlet", "reacting_bonds": ["Hf–Si 2.66 Å, order 0.83", "Si–Cl 2.10 Å, order 1.05"], "charges_e": ["Hf +0.42", "Si +0.29"], "dipole_D": 4.86, "symmetry_number": 1}}, "the_parted_bond_in_the_product": "Hf–Cl 3.98 Å, order 0.04", "reaction_enthalpy_at_298_K_kJ_mol": {"ωB97M-V": -101.0, "PW6B95-D3(BJ)": -110.5, "PBE0-D3(BJ)": -124.5, "r²SCAN-D4": -117.6, "range": "23.5 kJ/mol, 21% of their mean size", "signs": "agree"}, "of_which_zero_point_kJ_mol": 6.3, "reaction_entropy_at_298_K_J_mol_K": -189.6, "ωB97M-V_reaction_free_energy_at_1_bar_kJ_mol": {"100 °C": -29.1, "200 °C": -8.5, "300 °C": 12.2, "400 °C": 32.8}, "paths": [{"whole_spin": "singlet", "tries": 560, "path": "The lowest found. A lower one may exist.", "stages": [{"saddle_between": "the reactants' complex and the product, by descents on the potential, whose saddle is like this one", "imaginary_mode_cm-1": "210i", "enthalpy_over_the_free_reactants_at_298_K_kJ_mol": {"ωB97M-V": -19.6, "PW6B95-D3(BJ)": -30.5, "PBE0-D3(BJ)": -30.1, "r²SCAN-D4": -26.1, "range": "10.9 kJ/mol, 41% of their mean size", "signs": "agree"}, "of_which_zero_point_kJ_mol": 3.3, "entropy_at_298_K_J_mol_K": -190.0, "parting": ["Hf–Cl 2.53 Å, order 0.67"], "forming": ["Hf–Si 3.18 Å, order 0.43", "Si–Cl 2.62 Å, order 0.39"], "charge_on_the_first_reactants_atoms_e": 0.09, "structure_Å": "Hf 0.00 0.00 0.00; C -1.78 -0.58 -1.67; H -2.64 -1.18 -1.37; C -1.71 0.83 -1.64; H -2.47 1.51 -1.27; C -0.44 1.21 -2.15; H -0.06 2.23 -2.22; C 0.27 0.03 -2.49; H 1.28 -0.01 -2.89; C -0.56 -1.08 -2.17; H -0.29 -2.13 -2.31; C 0.10 -0.53 2.45; H 0.61 0.19 3.09; C 0.70 -1.62 1.78; H 1.75 -1.90 1.84; C -0.30 -2.26 1.00; H -0.15 -3.12 0.35; C -1.53 -1.58 1.22; H -2.49 -1.84 0.79; C -1.28 -0.51 2.11; H -2.01 0.23 2.45; Cl -0.55 2.21 0.87; Cl 2.37 0.87 0.08; Si 5.00 -0.62 -2.65; H 6.03 -1.46 -1.99; H 5.10 -0.77 -4.12; H 5.19 0.80 -2.27; O 3.49 -1.13 -2.20; Si 2.63 -1.56 -0.86; O 3.77 -1.99 0.26; Si 4.95 -1.34 1.21; H 5.99 -2.38 1.43; H 4.36 -0.95 2.52; H 5.56 -0.16 0.56"}], "lowest_complexes_found": [{"what": "the reactants' complex", "enthalpy_over_the_free_reactants_at_298_K_kJ_mol": {"ωB97M-V": -30.8, "PW6B95-D3(BJ)": -35.1, "PBE0-D3(BJ)": -33.3, "r²SCAN-D4": -26.9, "range": "8.2 kJ/mol, 26% of their mean size", "signs": "agree"}, "entropy_at_298_K_J_mol_K": -178.1, "parting": ["Hf–Cl 2.44 Å, order 0.85"], "forming": ["Hf–Si 4.05 Å, order 0.08", "Si–Cl 2.92 Å, order 0.17"], "charge_on_the_first_reactants_atoms_e": 0.15}]}], "rates": {"°C": [100, 200, 300, 400], "log10_rate_constant_cm3_per_molecule_and_s": {"ωB97M-V": [-13.7, -14.2, -14.5, -14.7], "PW6B95-D3(BJ)": [-12.2, -13.0, -13.5, -13.9], "PBE0-D3(BJ)": [-12.2, -13.1, -13.6, -13.9], "r²SCAN-D4": [-12.8, -13.5, -13.9, -14.2], "range": [1.5, 1.2, 1.0, 0.8]}, "ωB97M-V_log10_chance_per_collision": [-4.1, -4.6, -5.0, -5.2], "ωB97M-V_limited_at_300_°C_by": "a saddle", "ωB97M-V_tunnelling_factor_at_the_highest_saddle": [1.0, 1.0, 1.0, 1.0]}, "doubts": ["Some of these results are doubtful; see the notes after them."], "notes_on_the_results": {"doubts": ["Its highest saddle lies below the free reactants in electronic energy, where transition-state theory overstates the rate. No barrier was sought on the way into the complex before it."]}, "run_times": ["search over shapes, conformers and spins, with the learned potential OrbMol-v2, 2 runs (11 to 23 atoms): 52 to 182 s each on 4 vCPUs (AMD EPYC).", "ωB97X-D3(BJ) relaxations and vibrations, and single points in four functionals, in PySCF (23 atoms): 2,091 s on 16 vCPUs (AMD EPYC).", "ωB97X-D3(BJ) relaxations and vibrations, and single points in four functionals, in PySCF (11 atoms): 578 s on 8 vCPUs (AMD EPYC).", "search over shapes, conformers and spins, with the learned potential OrbMol-v2 (34 atoms): 354 s on 16 vCPUs (AMD EPYC).", "ωB97X-D3(BJ) relaxations and vibrations, and single points in four functionals, in PySCF (34 atoms): 9,791 s on 32 vCPUs (Intel Xeon).", "search for a reaction's path, with the learned potential OrbMol-v2, 2 runs (34 atoms): 3,314 to 7,049 s each on 16 vCPUs (AMD EPYC, Intel Xeon).", "ωB97X-D3(BJ) saddle search and vibrations, and single points in four functionals, in PySCF (34 atoms): 7,511 s on 32 vCPUs (AMD EPYC).", "ωB97X-D3(BJ) relaxation of a complex, its vibrations, and single points in four functionals, in PySCF (34 atoms): 6,673 s on 32 vCPUs (AMD EPYC)."]}